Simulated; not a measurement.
{"formula": "Tl2GdP2S7", "space_group": "C2/m", "property": "band gap", "method": {"name": "HSE06, without phonons or spin–orbit coupling, but for the values that name the coupling", "program": "dft", "known_error": "In our tests on 150 semiconductors to which it gave 1 to 4 eV, HSE06 missed the measured gap by 0.3 eV on average, and was up to about 1 eV too narrow in ionic ones."}, "notes": ["HSE06's band edges were sought on its k-mesh, at points where the ground state's bands lie at or near their edges, and where its own levels pointed to a narrower gap. So a place that symmetry doesn't fix is usually taken from those bands, and is only rough.", "That is with the moments along c, and is only an estimate, since a magnet's band edges may be other states in the two methods.", "Coordinates of k are in the reciprocal axes of the conventional cell.", "The remaining notes are on the crystal's structure and ground state.", "r²SCAN+rVV10 can choose the wrong magnetic order, or give one to a crystal that really has none."], "caution": "The crystal's structure or ground state is in some doubt; see the notes after the results.", "structure": {"cell": {"a": 20.607, "b": 6.615, "c": 9.231, "beta": 108.71}, "sites": [["Tl", "4i", 0.0122, 0, 0.2586], ["Tl", "4i", 0.3189, 0, 0.6865], ["Gd", "4i", 0.3413, 0, 0.1615], ["P", "4i", 0.1652, 0, 0.0551], ["P", "4i", 0.4504, 0, 0.5216], ["S", "4i", 0.2199, 0, 0.9042], ["S", "4i", 0.2306, 0, 0.2737], ["S", "4i", 0.4757, 0, 0.7492], ["S", "8j", 0.1003, 0.25, 0.5843], ["S", "8j", 0.1028, 0.247, 0.0166]], "relaxed_in": "r²SCAN+rVV10", "starting_structure": "a guess, made by putting other elements into another crystal's structure, and relaxing or resizing it with learned potentials"}, "values": {"band_gap_eV": 3.0, "gap_type": "direct", "valence_top_at": "near k = (0.37, 0, −0.43)", "conduction_bottom_at": "near k = (0.37, 0, −0.43)", "least_direct_gap_eV": 3.0, "band_gap_with_spin_orbit_eV": 2.96}, "ground_state": {"method": "r²SCAN+rVV10", "program": "dft", "energy_above_hull_meV_per_atom": 0, "band_gap_eV": 2.31, "band_gap_with_spin_orbit_eV": 2.27, "magnetic_order": "ferromagnetic", "kind_of_order_is_decided_in_this_method": false}, "notes_on_the_results": {"notes": ["Both edges belong to the majority spin.", "The gap with spin–orbit coupling is HSE06's, less the 0.04 eV that the coupling takes from the gap in r²SCAN+rVV10 on this structure.", "The remaining notes are on the crystal's structure and ground state.", "The magnetic order is undecided, since the lowest states are too close to rank with confidence."]}, "run_times": {"this_property": ["HSE06 single point with band energies (24 atoms, 15 k-points, bands at 8 k-points, spin-polarised): 56 s on 16 vCPUs (AMD EPYC)."]}}